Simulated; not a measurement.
{"title": "Ordered monolayers of R–SiMe₂(NMe₂) (R = octadecyl) on hydroxylated monoclinic HfO₂(-111), with 2.3 terminal OH and 2.3 bridging OH per nm²", "method": "Plane-wave PAW DFT in VASP 6.6.1, at 0 K with no vibrations. rev-vdW-DF2 relaxed the structures, and r²SCAN+rVV10, optB88-vdW and BEEF-vdW are single points on those. The three vdW-DFs use VASP's recommended PAW datasets at 500 eV, and r²SCAN+rVV10 harder ones at 600 eV. The single points have real-space projectors, a dipole correction and on a metal a finer mesh of k-points than the relaxations. Smearing is Gaussian, of 0.15 eV on a metal and otherwise 0.03, and energies are extrapolated to none. At each density, rigid molecules with extended chains were packed from random starts, the learned potential PET-MAD-S with D3 relaxed and varied the best of those, and DFT relaxed the lowest few. The free molecule is the lowest of up to four conformers, with its chain extended.", "known_errors": "This kind of calculation missed our marks against measured monolayers, each of which was compared at its measured density, or else at the one with the lowest energy per molecule. For 33 layers the change of work function was off by 0.5 to 0.6 eV (69 to 87%, by the functional), mostly too negative, which is about as poor as guessing one value. Only 8 of those were measured from a clean face, and there rev-vdW-DF2 was off by 0.4 eV (56%). The tilts of 22 were off by 23° (109%), mostly too large. The thicknesses of 13 were off by 18%, and the densities of 18 by 19%, both mostly too small. The energies are unchecked. A second, harder search of 55 random layers found a packing over 0.1 eV lower for 3 of them, by up to 0.3 eV (16%). It moved their changes of work function, which depend strongly on the packing, by about 0.14 eV (12%) on average, and by up to 1.6 eV. Finer k-points moved 16 layers' energies by at most 0.02 eV (0.3% on average). The layer is a perfect crystal with at most three molecules in its cell, on a flat face. So small a cell can space the heads unevenly, which overstates a layer's crowding. A real layer has disordered chains, domains and pinholes, and may rebuild the face, as thiolates do on Cu, Ag and Au by binding adatoms. The search started from the stated form of the head, with acidic protons free to move, so another form may be lower. No barrier to forming the layer, or to its falling apart, was calculated. The energies leave out the entropy that a gas loses on binding, and any solvent, so they don't by themselves say which density forms. ", "face": {"name": "hydroxylated monoclinic HfO₂(-111), with 2.3 terminal OH and 2.3 bridging OH per nm²", "made": "The slab was cut from the bulk crystal, with 3 trilayers, of which the lowest is held. Water was split on it, at places that were sought with the learned potential PET-MAD and ranked in r²SCAN+rVV10. Its back has the same ending, which is held too. It keeps the lattice constants of r²SCAN+rVV10, and was relaxed again in each layer's own cell.", "caveat": "A terminal OH can lean over to bridge two Hf at almost no change of energy, so an adsorbate can move it. On the like face of ZrO₂ every OH is bridging."}, "molecule": {"formula": "C₂₂H₄₉NSi", "smiles": "CN(C)[Si](C)(C)CCCCCCCCCCCCCCCCCC", "R": "octadecyl"}, "equation": "O–H* + R–SiMe₂(NMe₂) → O–SiMe₂R* + HNMe₂", "notation": "* marks what is on the face, and a negative energy is downhill from the clean face and the gas. A tilt is from the face's normal, and the thickness runs from the clean face's highest atom to each molecule's highest, both other than H, and is averaged over the cell's molecules. The change of work function is that of the vacuum level over the face, against that under the slab. It leaves out band bending.", "layers": [{"molecules_per_nm²": 2.29, "area_per_molecule_Å²": 43.7, "molecules_in_the_cell": 1, "k_points": "3×3", "energy_of_the_equation_per_molecule_eV": {"rev-vdW-DF2": -2.35, "r²SCAN+rVV10": -2.47, "optB88-vdW": -3.09, "BEEF-vdW": -2.08}, "energy_per_area_in_rev-vdW-DF2_eV_per_nm²": -5.4, "change_of_work_function_eV": {"rev-vdW-DF2": -0.37, "r²SCAN+rVV10": -0.35, "optB88-vdW": -0.37, "BEEF-vdW": -0.35}, "tilt_of_each_tail_degrees": [66], "thickness_Å": 11.3, "gauche_bonds_within_the_cell's_tails": 0, "each_molecule's_bonds_to_the_face_Å": ["Si–O 1.66"], "packings_relaxed_with_the_potential": 80, "DFT's_other_packings_above_it_eV_per_molecule": [0.03, 0.2]}], "structure_of_one_layer": {"molecules_per_nm²": 2.29, "cell_Å": [[6.265, 3.678, 0.0], [-5.605, 3.678, 0.0], [0.0, 0.0, 60.0]], "atoms_Å": ["O 0.93 4.41 1.55 held", "H 0.15 4.44 1.00 held", "O -4.04 3.06 2.19 held", "H 1.71 6.00 1.79 held", "O 4.99 4.11 2.72 held", "O -1.43 4.20 2.89 held", "Hf -2.37 2.31 3.26 held", "O 1.74 1.99 3.31 held", "Hf 3.76 2.56 3.47 held", "Hf 0.65 3.84 3.48 held", "O 2.65 4.37 3.53 held", "Hf 0.51 0.41 3.79 held", "O 0.21 5.79 4.19 held", "O -0.56 2.25 4.38 held", "O -3.37 3.20 4.73 held", "O 3.70 2.78 5.44", "O 1.01 3.83 5.79", "O 0.21 0.30 5.95", "Hf -0.12 5.66 6.30", "Hf -0.27 2.28 6.55", "O -1.38 4.09 6.62", "Hf -3.36 3.49 6.75", "O -2.24 1.68 6.69", "Hf 2.76 3.79 7.01", "O 1.78 1.79 7.36", "O 1.63 5.62 7.52", "O 4.54 3.00 7.87", "O -0.26 2.55 8.58", "O -3.07 3.52 8.92", "O 2.41 3.65 9.12", "Hf 1.47 1.67 9.50", "O -0.01 5.06 9.75", "Hf 1.99 5.60 9.83", "Hf 4.49 3.20 9.84", "O -5.36 3.77 10.00", "Hf -1.26 3.46 10.04", "O -2.18 1.56 10.36", "O -2.35 5.31 10.58", "O 0.42 2.71 11.13", "H 0.95 3.44 11.54", "O 1.74 5.21 11.79", "Si 1.38 6.01 13.19", "C -0.35 6.76 12.99", "C 2.65 7.36 13.50", "C 1.40 4.80 14.63", "C 0.18 3.87 14.74", "C 0.30 2.84 15.86", "C -0.92 1.91 15.95", "C -0.74 0.74 16.92", "C -1.94 -0.19 16.98", "C -1.77 -1.37 17.94", "C -2.97 -2.31 17.96", "C -2.81 -3.48 18.94", "C -4.02 -4.41 18.97", "C -3.86 -5.58 19.95", "C -5.07 -6.52 19.99", "C -4.90 -7.67 20.98", "C -6.10 -8.62 21.01", "C -5.94 -9.76 22.01", "C -7.13 -10.72 22.05", "C -6.95 -11.88 23.02", "C -8.15 -12.84 23.05", "H -1.05 6.03 12.55", "H -0.31 7.68 12.38", "H -0.80 7.05 13.96", "H 3.67 6.93 13.48", "H 2.50 7.82 14.49", "H 2.60 8.16 12.74", "H 1.51 5.38 15.57", "H 2.32 4.20 14.55", "H -0.74 4.47 14.89", "H 0.03 3.33 13.78", "H 1.21 2.23 15.69", "H 0.45 3.35 16.83", "H -1.81 2.50 16.24", "H -1.14 1.52 14.94", "H -0.52 1.13 17.93", "H 0.16 0.16 16.62", "H -2.85 0.38 17.26", "H -2.15 -0.59 15.96", "H -0.85 -1.93 17.67", "H -1.59 -0.98 18.96", "H -3.13 -2.71 16.94", "H -3.88 -1.74 18.21", "H -2.64 -3.08 19.96", "H -1.90 -4.06 18.68", "H -4.20 -4.81 17.95", "H -4.93 -3.84 19.23", "H -2.95 -6.16 19.68", "H -3.67 -5.18 20.96", "H -5.25 -6.93 18.97", "H -5.97 -5.94 20.24", "H -4.74 -7.26 21.99", "H -3.99 -8.24 20.73", "H -7.02 -8.05 21.25", "H -6.26 -9.04 20.00", "H -5.02 -10.33 21.77", "H -5.78 -9.34 23.02", "H -8.05 -10.15 22.32", "H -7.31 -11.12 21.03", "H -6.77 -11.48 24.04", "H -6.03 -12.44 22.75", "H -7.98 -13.69 23.73", "H -8.34 -13.24 22.04", "H -9.06 -12.32 23.37"]}, "run_times": ["rev-vdW-DF2 relaxation of a molecule in VASP, with the learned potential PET-MAD-S choosing the steps, 4 runs (73 atoms): 922 to 1,133 s each on 32 vCPUs (AMD EPYC, Intel Xeon).", "single points of a molecule in VASP, in rev-vdW-DF2, optB88-vdW, BEEF-vdW (73 atoms): 814 s on 32 vCPUs (AMD EPYC).", "single points of a molecule in VASP, in r²SCAN+rVV10 (73 atoms): 543 s on 32 vCPUs (AMD EPYC).", "rev-vdW-DF2 relaxation of a molecule in VASP, with the learned potential PET-MAD-S choosing the steps (10 atoms): 458 s on 8 vCPUs (AMD EPYC).", "single points of a molecule in VASP, in rev-vdW-DF2, optB88-vdW, BEEF-vdW (10 atoms): 708 s on 8 vCPUs (AMD EPYC).", "single points of a molecule in VASP, in r²SCAN+rVV10 (10 atoms): 599 s on 8 vCPUs (AMD EPYC).", "search over packings with the learned potential PET-MAD-S and D3 (105 atoms): 538 s on 16 vCPUs (Intel Xeon).", "rev-vdW-DF2 relaxation in VASP, with the learned potential PET-MAD-S choosing the steps, 3 runs (105 atoms): 753 to 1,058 s each on 32 vCPUs (AMD EPYC, Intel Xeon).", "rev-vdW-DF2 relaxation in VASP, with the learned potential PET-MAD-S choosing the steps, 2 runs (42 atoms): 973 to 1,019 s each on 16 vCPUs (AMD EPYC).", "single points in VASP, in rev-vdW-DF2, optB88-vdW, BEEF-vdW (105 atoms): 759 s on 32 vCPUs (AMD EPYC).", "single points in VASP, in r²SCAN+rVV10, 2 runs (42 to 105 atoms): 944 to 1,725 s each on 32 vCPUs (AMD EPYC).", "single points in VASP, in rev-vdW-DF2, with spin (105 atoms): 710 s on 32 vCPUs (Intel Xeon).", "single points in VASP, in rev-vdW-DF2, optB88-vdW, BEEF-vdW (42 atoms): 1,023 s on 16 vCPUs (AMD EPYC)."]}